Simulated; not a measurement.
{"series": "Adsorption of OHx on GaAs(100)-(2×2), ending in As–S pairs", "what_changes": "the number of H", "about": "These values are gathered from the members' own records, and the series may have further members that aren't given here. A pair of members is compared in the methods that have both. The methods disagree on it if two put it in opposite orders, each by more than any stated margin, and it's otherwise too close to tell if one is within that margin. Signs are counted likewise. A percentage is null where the mean size is within the margin. Agreement between methods doesn't show that they're right.", "quantities": [{"quantity": "adsorption energy, in eV", "methods_and_checks": ["Plane-wave PAW DFT, with one adsorbate in a periodic slab's cell. A learned potential proposed the poses, r²SCAN+rVV10 relaxed the best, and the other functionals took its lowest structure, which they relaxed again on metals and left as it was elsewhere, so another form may be lower in them. Each value is for the lowest structure found in which the adsorbate stays whole, counted from the clean slab and the free adsorbate, and is negative for binding. A member that reacted in every start, or in effect in its lowest structure, is missing. Reactions weren't searched for and no barrier was calculated, so a member with no remark on a lower product may be only metastable too. Members can also differ in their cell, as each one's coverage shows, and unlike surfaces in their slab's thickness and in how fully they're ended."], "members": [{"member": "O", "note": "0.8 per nm²; O bonded to the surface's As at 1.74 Å, with 1 As–Ga bond of the slab opened; its class is unchecked against measurements", "r²SCAN+rVV10": -4.98, "rev-vdW-DF2": -5.14, "RPBE-D3": -4.72, "HSE06-D3": -4.74, "ωB97M-V": -4.91}, {"member": "OH", "note": "0.8 per nm²; O bonded to the surface's As at 1.87 Å, with 1 As–S bond of the slab opened; this state may have a partly filled band, so its energy may depend more than usual on the coverage; its class is unchecked against measurements; its own record has a doubt", "r²SCAN+rVV10": -2.14, "rev-vdW-DF2": -2.34, "RPBE-D3": -2.05, "HSE06-D3": -1.81}, {"member": "H2O", "note": "0.8 per nm²; hydrogen-bonded; its class is unchecked against measurements", "r²SCAN+rVV10": -0.45, "rev-vdW-DF2": -0.39, "RPBE-D3": -0.36, "HSE06-D3": -0.42, "ωB97M-V": -0.46}], "agreement": {"margin": 0.05, "all methods": {"on_each_member's_sign": {"agree": 3, "disagree": 0}, "on_each_pair's_order": {"agree": 3, "disagree": 0}}, "rev-vdW-DF2 against r²SCAN+rVV10": {"on_each_member's_sign": {"agree": 3, "disagree": 0}, "on_each_pair's_order": {"agree": 3, "disagree": 0}, "mean_difference": -0.1, "mean_absolute_difference_as_percent_of_the_mean_size": 5.5, "mean_absolute_difference_in_changes_between_members_as_percent_of_their_mean_size": 5.7}, "RPBE-D3 against r²SCAN+rVV10": {"on_each_member's_sign": {"agree": 3, "disagree": 0}, "on_each_pair's_order": {"agree": 3, "disagree": 0}, "mean_difference": 0.147, "mean_absolute_difference_as_percent_of_the_mean_size": 5.8, "mean_absolute_difference_in_changes_between_members_as_percent_of_their_mean_size": 3.8}, "HSE06-D3 against r²SCAN+rVV10": {"on_each_member's_sign": {"agree": 3, "disagree": 0}, "on_each_pair's_order": {"agree": 3, "disagree": 0}, "mean_difference": 0.2, "mean_absolute_difference_as_percent_of_the_mean_size": 7.9, "mean_absolute_difference_in_changes_between_members_as_percent_of_their_mean_size": 6.6}, "ωB97M-V against r²SCAN+rVV10": {"on_each_member's_sign": {"agree": 2, "disagree": 0}, "on_each_pair's_order": {"agree": 1, "disagree": 0}, "mean_difference": 0.03, "mean_absolute_difference_as_percent_of_the_mean_size": 1.5, "mean_absolute_difference_in_changes_between_members_as_percent_of_their_mean_size": 1.8}}}]}